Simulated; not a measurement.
{"material": "P6₃/mmc GaSe(0001) on P6₃/mmc MoS₂(0001)", "family": "junctions of semiconductors and insulators", "design": {"substrate": "MoS2", "film": "GaSe P6_3/mmc", "fit": 1}, "method": "One abrupt interface between two stoichiometric slabs in vacuum, at 0 K, with the film strained to the substrate. Indices are on the axes of each space group's standard setting. Each crystal was relaxed beforehand in r²SCAN+rVV10 in VASP. The learned potential PET-MAD ranked its faces and endings, and with D3 chose the arrangement, and but for magnetic metals and some other magnets set the film's thinning and inner displacements and each slab's far face, which DFT holds as they are. r²SCAN+rVV10 in our DFT code (PAW, 480 eV, dipole correction) relaxed up to 6 Å on each side of the interface, and the same atoms of each slab alone, for up to three pairs of endings. The values are those of the pair with the highest work of separation less the cost of its two cuts, which is the potential's less what the bare slabs gain in DFT. Band edges are those of the unstrained bulk crystals in HSE06, plus any spin–orbit shift from r²SCAN in VASP, lined up by the atoms' potentials in each slab's middle, and followed to the interface along any field there.", "check_against_measurements": {"summary": "The valence offsets were compared with published measurements on 103 pairs, whatever face was measured, and the conduction offsets on 40, many of them derived from measured gaps. They were 0.91 and 0.93 eV off (root mean square). Half of the valence offsets were within 0.38 eV, but 19 missed by over 1 eV, and the worst by 3.9 eV. Sorted afterwards, those with a face that is said to be made neutral by a partly filled plane, or with a warning of a field, did no better than predicting no change, and those with a gap of over 6 eV were about 1.2 eV off. The work and the dipole are unchecked. About a fifth of the library was added after this comparison: most of its magnets, ordered alloys and semimetals, every crystal of over 24 atoms, and those with Pr, Nd or a noble gas.", "properties": {"valence offset": {"bar": "missed, with a mean error in a change of 0.92 eV, against a bar of 0.35 and 1.76 for predicting no change", "least_change_taken_as_resolved": "0.95 eV"}, "conduction offset": {"bar": "missed, with a mean error in a change of 0.70 eV, against a bar of 0.35 and 1.42 for predicting no change", "least_change_taken_as_resolved": "0.95 eV"}}}, "warnings": ["Nothing tests how far the two crystals would react in time, or whether this interface could be grown. Other faces, endings or oxygen contents can give very different values."], "substrate": {"formula": "MoS2", "space_group": "P6_3/mmc", "lattice_lengths_A": [3.175, 3.175, 12.402], "face": "(0001)", "cells_in_the_ending": 1, "outer_planes_before_relaxing": "S, Mo at 1.6 Å", "on_the_relaxed_bare_face": "each element's outermost atom lies at a depth of 0.0 Å for S and 1.6 Å for Mo", "hse06_gap_eV": 1.45, "r2scan_rvv10_gap_without_spin_orbit_coupling_eV": 1.01, "spin_orbit_coupling_included": true, "bare_ionisation_energy_eV": 5.73, "bare_electron_affinity_eV": 4.29}, "film": {"formula": "GaSe", "space_group": "P6_3/mmc", "lattice_lengths_A": [3.757, 3.757, 16.024], "face": "(0001)", "cells_in_the_ending": 1, "outer_planes_before_relaxing": "Se, Ga at 1.2 Å", "on_the_relaxed_bare_face": "each element's outermost atom lies at a depth of 0.0 Å for Se and 1.2 Å for Ga", "note": "The lattice lengths are the unstrained crystal's, and the bare levels the strained film's.", "hse06_gap_eV": 1.79, "r2scan_rvv10_gap_without_spin_orbit_coupling_eV": 1.41, "spin_orbit_coupling_included": true, "bare_ionisation_energy_eV": 5.38, "bare_electron_affinity_eV": 3.59}, "fit": "3 cells of GaSe(0001) on 4 of MoS₂(0001), with [01-10] along [11-20], in 34.9 Å² and 84 atoms; the film is strained by −2.4% and −2.4% in the plane and +1.5% along its normal", "values": {"valence_offset_eV": 0.28, "conduction_offset_eV": 0.62, "work_of_separation_J_per_m2": 0.26, "shortest_distance_across_A": 3.52, "interface_dipole_eV": -0.07, "alignment": "staggered (type II), with the lower conduction edge in MoS₂ and the higher valence edge in GaSe"}, "standard_errors": {}, "definitions": {"valence_offset_eV": "The film's valence edge less the substrate's.", "conduction_offset_eV": "The film's conduction edge less the substrate's.", "work_of_separation_J_per_m2": "The energy to part the interface into two relaxed slabs, with the film still strained.", "shortest_distance_across_A": "The shortest distance between an atom of the substrate and one of the film.", "interface_dipole_eV": "How far joining raises the film's levels against the substrate's, from where a common vacuum level puts them."}, "search": ["the learned potential PET-MAD, with D3's dispersion, relaxed 32 placings, and has a work of separation of 0.33 J/m² for this one", "MoS₂ ends, before relaxing and in one cell of its face, in S, Mo at 1.6 Å", "GaSe ends, before relaxing and in one cell of its face, in Se, Ga at 1.2 Å"], "other_endings": [], "bonding": "shortest distance across 3.52 Å (Se–S, the film's atom first); contacts within 1.17 times their covalent radii and 0.7 Å of both atoms' shortest: none", "structure": {"cell_A": [[6.35, 0.0, 0.0], [-3.175, 5.499, 0.0], [0.0, 0.0, 60.48]], "symbols": "S Mo S S Mo S S Mo S S Mo S S Mo S S Mo S S Mo S S Mo S S Mo S S Mo S S Mo S S Mo S S Mo S S Mo S S Mo S S Mo S Se Ga Ga Se Se Ga Ga Se Se Ga Ga Se Se Ga Ga Se Se Ga Ga Se Se Ga Ga Se Se Ga Ga Se Se Ga Ga Se Se Ga Ga Se", "substrate_atoms": 48, "positions_from_the_learned_potential_A": [[1.59, 0.92, 7.2], [-0.0, 1.83, 8.76], [1.59, 0.92, 10.31], [-0.0, 1.83, 13.36], [1.59, 0.92, 14.92], [-0.0, 1.83, 16.47], [1.59, 0.92, 19.56], [-0.0, 1.83, 21.12], [1.59, 0.92, 22.68], [-0.0, 1.83, 25.71], [1.59, 0.91, 27.26], [-0.01, 1.82, 28.82], [-0.0, 3.67, 7.2], [-1.59, 4.58, 8.76], [-0.0, 3.67, 10.31], [-1.59, 4.58, 13.36], [-0.0, 3.67, 14.92], [-1.59, 4.58, 16.47], [-0.0, 3.67, 19.56], [-1.59, 4.58, 21.12], [-0.0, 3.67, 22.68], [-1.58, 4.58, 25.71], [0.0, 3.66, 27.27], [-1.58, 4.58, 28.82], [4.76, 0.92, 7.2], [3.17, 1.83, 8.76], [4.76, 0.92, 10.31], [3.17, 1.83, 13.36], [4.76, 0.92, 14.92], [3.17, 1.83, 16.47], [4.76, 0.92, 19.56], [3.17, 1.83, 21.12], [4.76, 0.92, 22.68], [3.17, 1.83, 25.71], [4.76, 0.91, 27.27], [3.17, 1.84, 28.82], [3.17, 3.67, 7.2], [1.59, 4.58, 8.76], [3.17, 3.67, 10.31], [1.59, 4.58, 13.36], [3.17, 3.67, 14.92], [1.59, 4.58, 16.47], [3.17, 3.67, 19.56], [1.59, 4.58, 21.12], [3.17, 3.67, 22.68], [1.59, 4.58, 25.71], [3.18, 3.67, 27.27], [1.59, 4.58, 28.83], [3.55, 0.82, 53.28], [2.49, 2.65, 52.08], [2.5, 2.66, 49.64], [3.55, 0.83, 48.44], [2.44, 2.68, 45.13], [3.5, 0.85, 43.94], [3.49, 0.84, 41.51], [2.43, 2.68, 40.31], [3.55, 0.83, 37.0], [2.5, 2.66, 35.8], [2.5, 2.66, 33.36], [3.55, 0.82, 32.17], [0.38, 2.66, 53.28], [-0.68, 4.49, 52.08], [-0.68, 4.49, 49.64], [0.38, 2.66, 48.44], [-0.74, 4.51, 45.13], [0.32, 2.68, 43.94], [0.32, 2.68, 41.51], [-0.74, 4.51, 40.31], [0.38, 2.66, 37.0], [-0.68, 4.49, 35.8], [-0.68, 4.49, 33.37], [0.38, 2.67, 32.18], [3.55, 4.49, 53.28], [5.67, 0.82, 52.08], [5.67, 0.83, 49.64], [3.55, 4.49, 48.44], [5.61, 0.85, 45.13], [3.5, 4.51, 43.94], [3.49, 4.51, 41.51], [5.61, 0.84, 40.31], [3.55, 4.49, 37.0], [5.67, 0.83, 35.8], [5.67, 0.83, 33.36], [3.55, 4.49, 32.16]], "relaxed_positions_A": [[1.59, 0.92, 7.2], [-0.0, 1.83, 8.76], [1.59, 0.92, 10.31], [0.0, 1.83, 13.36], [1.59, 0.92, 14.92], [0.0, 1.83, 16.47], [1.59, 0.92, 19.56], [0.0, 1.83, 21.12], [1.59, 0.92, 22.68], [-0.0, 1.83, 25.72], [1.59, 0.91, 27.27], [-0.01, 1.82, 28.82], [-0.0, 3.67, 7.2], [-1.59, 4.58, 8.76], [-0.0, 3.67, 10.31], [-1.59, 4.58, 13.36], [0.0, 3.67, 14.92], [-1.59, 4.58, 16.47], [0.0, 3.67, 19.56], [-1.59, 4.58, 21.12], [0.0, 3.67, 22.68], [-1.58, 4.58, 25.72], [0.0, 3.66, 27.27], [-1.58, 4.58, 28.82], [4.76, 0.92, 7.2], [3.17, 1.83, 8.76], [4.76, 0.92, 10.31], [3.17, 1.83, 13.36], [4.76, 0.92, 14.92], [3.17, 1.83, 16.47], [4.76, 0.92, 19.56], [3.17, 1.83, 21.12], [4.76, 0.92, 22.68], [3.17, 1.83, 25.72], [4.76, 0.91, 27.27], [3.17, 1.84, 28.82], [3.17, 3.67, 7.2], [1.59, 4.58, 8.76], [3.17, 3.67, 10.31], [1.59, 4.58, 13.36], [3.17, 3.67, 14.92], [1.59, 4.58, 16.47], [3.17, 3.67, 19.56], [1.59, 4.58, 21.12], [3.17, 3.67, 22.68], [1.59, 4.58, 25.72], [3.18, 3.67, 27.27], [1.59, 4.58, 28.83], [3.55, 0.82, 53.31], [2.5, 2.65, 52.11], [2.5, 2.66, 49.67], [3.55, 0.82, 48.48], [2.44, 2.68, 45.16], [3.5, 0.84, 43.97], [3.49, 0.84, 41.54], [2.43, 2.68, 40.34], [3.55, 0.83, 37.03], [2.5, 2.66, 35.83], [2.5, 2.66, 33.4], [3.55, 0.82, 32.21], [0.38, 2.65, 53.31], [-0.68, 4.49, 52.11], [-0.68, 4.49, 49.67], [0.38, 2.66, 48.48], [-0.74, 4.51, 45.16], [0.32, 2.68, 43.97], [0.32, 2.68, 41.54], [-0.74, 4.51, 40.34], [0.38, 2.66, 37.03], [-0.68, 4.49, 35.83], [-0.68, 4.49, 33.41], [0.38, 2.67, 32.21], [3.55, 4.49, 53.31], [5.67, 0.82, 52.11], [5.67, 0.82, 49.67], [3.55, 4.49, 48.48], [5.61, 0.84, 45.16], [3.5, 4.51, 43.97], [3.49, 4.51, 41.54], [5.61, 0.84, 40.34], [3.55, 4.49, 37.03], [5.67, 0.83, 35.83], [5.67, 0.83, 33.4], [3.55, 4.49, 32.2]], "largest_force_eV_per_A": 0.018}, "run_times": ["structure search with the learned potential PET-MAD and D3 (84 atoms): 125 s on 16 vCPUs (AMD EPYC).", "r²SCAN+rVV10 potentials and edges of a bulk crystal in our DFT code, 2 runs (6 to 8 atoms): 5 to 7 s each on 16 vCPUs (Intel Xeon).", "HSE06 band edges of a bulk crystal in our DFT code, 2 runs (6 to 8 atoms): 6 to 7 s each on 16 vCPUs (AMD EPYC).", "r²SCAN+rVV10 relaxation of a slab in our DFT code, 3 runs (36 to 84 atoms): 24 to 176 s each on 16 vCPUs (AMD EPYC, Intel Xeon).", "r²SCAN+rVV10 single point of a slab in our DFT code, 3 runs (36 to 84 atoms): 26 to 83 s each on 16 vCPUs (Intel Xeon)."]}